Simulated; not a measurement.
{"subject": "a clean grain boundary", "material": "IrAl (CsCl type)", "boundary": "Σ83 (735)[11-2] symmetric tilt boundary", "method": "Plane-wave PAW DFT in our DFT code, at 0 K, without vibrations or spin–orbit coupling. The cell is a periodic bicrystal of 148 atoms, with two equivalent boundaries about 13 Å apart. r²SCAN relaxed its atoms (to 0.01 eV/Å, from a shaken start in place of the program's test for saddles) and its third vector, with the other two held at r²SCAN's bulk lattice. The boundary's energy is the bicrystal's excess over the perfect crystal, on the same k-points in the plane. The work of separation is the energy to part one boundary into two faces in the same repeat, so it has no plastic work and no larger reconstruction. The faces are as the cut leaves them, and may keep part of the boundary. r²SCAN relaxed the faces on a coarser mesh, and their energy is on the bicrystal's. The values in PBEsol and RPBE are single points on r²SCAN's structures, scaled evenly to each method's own bulk volume. The bicrystal's mesh has 42 k-points, a Gaussian smearing of 0.15 eV is extrapolated to none, and the smooth cutoff's middle is 570 eV in r²SCAN, 450 eV in PBEsol and 450 eV in RPBE. The search for lower electronic states was on for these energies.", "search": "Potentials only proposed the structures. 848 trials, many with annealing, varied the grains' slide and the boundary's number of atoms, in one coincidence cell alone, at the crystal's own composition. Most ran on the learned potential NEP89, and the learned potential PET-MAD ranked the best. The first two searches, which were independent, ended on the same energy. r²SCAN relaxed 3 candidates, and this is the lowest that ended soundly, or the simplest within 0.003 J/m² plus 0.7% of it. The cut is the weakest that the potential found among 128 flat and wavy ones.", "lab_check": "Our energies of conducting compounds' boundaries have no lab check, as we found no usable measurement.", "our_tests": "These are of samples from all our crystals. Of 62 boundaries searched again, about three times as long and from other seeds, 4 fell by 3 to 5% in energy and no other by over 1%. In 30, grains 1.7 times as thick changed the energy by 1.3% on average (at most 6.5%), and the excess volume by 0.03 Å (10% of its mean). Relaxing 13 again, with no symmetry and the program's own tolerances and test for saddles, left 12 within 0.5%, while one grain of the other transformed. On six, VASP's r²SCAN was within 3% of our DFT code's in the work of separation, and in the energy within 4%, or 0.003 J/m² for a twin of 0.02.", "doubts": ["Its work of separation is an upper bound, as a larger repeat or a further search may find a weaker cut."], "geometry": {"relation": "The upper grain is the lower one turned by 180° about the boundary's normal.", "disorientation_deg": 42.7, "lower_grain's_directions": {"x": "[11-2]", "y": "[-11 19 4]"}, "r²SCAN_lattice_constants_A": [2.994, 2.994, 2.994], "in_series": ["symmetric tilt about [11-2], at 143.8° (the tilt angle, which is 0° on (1-10))"]}, "boundary_energy_J_m2": {"r²SCAN": 1.548, "PBEsol": 1.489, "RPBE": 1.298}, "work_of_separation_J_m2": {"r²SCAN": 3.31, "PBEsol": 3.5, "RPBE": 2.71}, "agreement": "The methods agree on the sign of the boundary's energy, and span 16% of r²SCAN's value. The methods agree on the sign of the work of separation, and span 24% of r²SCAN's value.", "r²SCAN_form": {"about": "A bond joins unlike atoms within 3.24 Å, so any between like atoms go uncounted. An atom is disturbed if its nearest shells, of twelve or more atoms, lie, as a root mean square, over a tenth of the shortest bond from their places in either grain. A hole's radius is the distance from its middle to the nearest nucleus. Counts are for one boundary.", "excess_volume_A3_per_A2": 0.44, "repeat_in_coincidence_cells": 1, "repeat's_area_A2": 81.6, "the_boundary's_plane_is": "no mirror or glide plane", "disturbed_atoms_per_nm2": 36.7, "net_bonds_missing_per_nm2": 15.9, "bonds_cut_in_separation_per_nm2": 20.8, "shortest_distances_A": {"bicrystal": {"Al–Al": 2.67, "Al–Ir": 2.35, "Ir–Ir": 2.57}, "bulk": {"Al–Al": 2.99, "Al–Ir": 2.59, "Ir–Ir": 2.99}}, "roomiest_hole's_radius_A": {"bicrystal": 2.16, "bulk": 1.67}}, "r²SCAN_sites": {"about": "The 12 most disturbed of the boundary's unlike sites, and then the bulk's.", "columns": ["element", "height_over_the_boundary_A", "in_each_repeat", "bonds", "shortest_bond_A", "mean_bond_A", "voronoi_volume_A3", "bader_charge_e"], "rows": [["Al", 0.43, 1, 6, 2.35, 2.54, 13.9, 2.18], ["Ir", 0.46, 1, 7, 2.41, 2.54, 13.8, -2.68], ["Al", 0.53, 1, 8, 2.57, 2.71, 15.5, 2.17], ["Al", 0.43, 1, 7, 2.47, 2.62, 14.9, 2.2], ["Ir", 0.55, 1, 7, 2.54, 2.63, 14.8, -2.28], ["Al", 0.84, 1, 8, 2.61, 2.8, 17.4, 2.07], ["Ir", 0.91, 1, 8, 2.54, 2.66, 14.7, -2.71], ["Al", 0.83, 1, 7, 2.6, 2.7, 16.1, 2.15], ["Ir", -0.76, 1, 7, 2.46, 2.64, 13.9, -2.12], ["Ir", 1.2, 1, 7, 2.51, 2.61, 15.4, -2.52], ["Ir", -0.9, 1, 7, 2.55, 2.64, 15.4, -2.26], ["Ir", 1.78, 1, 7, 2.49, 2.6, 13.6, -2.4], ["Ir", "bulk", null, 8, 2.59, 2.59, 13.4, -2.33], ["Al", "bulk", null, 8, 2.59, 2.59, 13.4, 2.33]]}, "r²SCAN_other_forms": [{"repeat_in_coincidence_cells": 1, "boundary_energy_J_m2": 1.562, "excess_volume_A3_per_A2": 0.43}, {"repeat_in_coincidence_cells": 1, "boundary_energy_J_m2": 1.641, "excess_volume_A3_per_A2": 0.49}], "r²SCAN_structure": {"about": "The relaxed bicrystal, in Cartesian Å. One boundary lies at z = 12.60, and the other at about 0.", "cell": [[7.333, 0.0, 0.0], [-1.222, 11.134, 0.0], [0.0, 0.0, 25.2]], "atoms": ["Al 6.97 1.24 0.43", "Al 4.57 5.82 0.43", "Ir 5.59 3.43 0.46", "Al 1.88 10.35 0.53", "Ir 3.22 8.09 0.55", "Al 0.83 3.89 0.83", "Al 5.78 8.49 0.84", "Ir 2.18 1.61 0.91", "Ir -0.28 6.21 1.20", "Ir 4.53 10.60 1.78", "Al 4.52 1.73 1.89", "Ir 3.30 4.06 1.98", "Al 2.09 6.33 2.00", "Ir 0.82 8.66 2.15", "Al -0.35 10.91 2.37", "Ir 6.97 2.10 2.69", "Al 5.78 4.43 2.72", "Ir 4.51 6.65 2.87", "Al 3.25 8.86 3.02", "Ir 3.26 0.03 3.24", "Al 2.07 2.33 3.37", "Ir 0.85 4.61 3.54", "Al -0.38 6.91 3.62", "Ir 5.73 9.15 3.90", "Al 5.74 0.33 4.11", "Ir 4.51 2.62 4.27", "Al 3.31 4.90 4.35", "Ir 2.06 7.14 4.52", "Al 0.82 9.40 4.63", "Ir 0.85 0.59 4.89", "Al 6.97 2.89 5.09", "Ir 5.74 5.16 5.20", "Al 4.52 7.43 5.34", "Ir 3.26 9.69 5.50", "Al 3.29 0.85 5.68", "Ir 2.08 3.14 5.86", "Al 0.85 5.39 5.98", "Ir -0.36 7.66 6.14", "Al 5.73 9.95 6.30", "Ir 5.72 1.12 6.53", "Al 4.54 3.41 6.72", "Ir 3.30 5.66 6.84", "Al 2.07 7.93 6.98", "Ir 0.85 10.23 7.11", "Al 0.83 1.39 7.35", "Ir -0.37 3.68 7.51", "Al 5.74 5.94 7.71", "Ir 4.52 8.21 7.77", "Al 3.30 10.49 7.98", "Ir 3.30 1.65 8.14", "Al 2.09 3.92 8.32", "Ir 0.86 6.17 8.43", "Al -0.38 8.43 8.54", "Ir 5.70 10.75 8.73", "Al 5.74 1.94 9.07", "Ir 4.57 4.17 9.19", "Al 3.32 6.45 9.34", "Ir 2.14 8.73 9.39", "Al 0.84 11.01 9.51", "Ir 0.84 2.20 9.74", "Ir 5.72 6.71 10.14", "Al -0.38 4.42 10.29", "Ir 4.50 0.15 10.46", "Al 4.51 9.01 10.59", "Al 3.27 2.46 10.68", "Ir 2.10 4.71 10.71", "Al 0.83 6.94 10.79", "Ir -0.37 9.28 10.81", "Al 6.89 0.49 11.16", "Ir 5.66 2.66 11.70", "Ir 3.21 7.20 11.81", "Al 4.51 4.96 11.82", "Ir 1.96 0.65 11.84", "Al 1.97 9.51 11.85", "Al -0.86 9.89 13.03", "Al 1.54 5.31 13.03", "Ir 0.53 7.70 13.06", "Al 4.23 0.79 13.13", "Ir 2.89 3.05 13.15", "Al 5.28 7.24 13.43", "Al 0.33 2.64 13.44", "Ir 3.93 9.52 13.51", "Ir 6.40 4.92 13.80", "Ir 1.58 0.53 14.38", "Al 1.59 9.41 14.49", "Ir 2.81 7.08 14.58", "Al 4.02 4.81 14.60", "Ir 5.29 2.48 14.75", "Al 6.46 0.23 14.97", "Ir -0.86 9.03 15.29", "Al 0.34 6.71 15.32", "Ir 1.60 4.48 15.47", "Al 2.86 2.27 15.62", "Ir 2.85 11.11 15.84", "Al 4.04 8.81 15.97", "Ir 5.26 6.52 16.14", "Al 6.49 4.23 16.22", "Ir 0.38 1.98 16.50", "Al 0.37 10.81 16.71", "Ir 1.60 8.52 16.87", "Al 2.80 6.24 16.95", "Ir 4.05 3.99 17.12", "Al 5.29 1.73 17.23", "Ir 5.26 10.54 17.49", "Al -0.85 8.25 17.69", "Ir 0.37 5.97 17.80", "Al 1.59 3.71 17.94", "Ir 2.85 1.44 18.10", "Al 2.82 10.28 18.28", "Ir 4.03 8.00 18.46", "Al 5.26 5.74 18.59", "Ir 6.47 3.48 18.74", "Al 0.38 1.19 18.90", "Ir 0.39 10.01 19.13", "Al 1.57 7.72 19.32", "Ir 2.81 5.47 19.44", "Al 4.04 3.20 19.58", "Ir 5.26 0.91 19.71", "Al 5.28 9.74 19.95", "Ir 6.48 7.45 20.11", "Al 0.37 5.20 20.31", "Ir 1.60 2.92 20.37", "Al 2.81 0.64 20.59", "Ir 2.81 9.48 20.74", "Al 4.02 7.22 20.92", "Ir 5.25 4.96 21.04", "Al 6.49 2.70 21.14", "Ir 0.41 0.38 21.33", "Al 0.37 9.20 21.67", "Ir 1.54 6.97 21.79", "Al 2.79 4.68 21.94", "Ir 3.97 2.41 21.99", "Al 5.27 0.12 22.11", "Ir 5.27 8.93 22.34", "Ir 0.39 4.42 22.74", "Al 6.49 6.71 22.89", "Ir 1.61 10.99 23.06", "Al 1.60 2.13 23.19", "Al 2.84 8.68 23.28", "Ir 4.01 6.43 23.31", "Al 5.28 4.19 23.39", "Ir 6.48 1.85 23.41", "Al -0.78 10.64 23.76", "Ir 0.45 8.48 24.30", "Ir 2.90 3.93 24.41", "Al 1.60 6.17 24.42", "Ir 4.15 10.49 24.44", "Al 4.14 1.62 24.45"]}, "run_times": ["search for the boundary's low forms, on the learned potential NEP89 (in LAMMPS) and the learned potential PET-MAD, 2 runs: 519 to 1,516 s each on 16 vCPUs (AMD EPYC).", "r²SCAN relaxation of the bulk, in our DFT code (2 atoms): 16 s on 16 vCPUs (AMD EPYC).", "r²SCAN relaxation of one form of the boundary, with single points of it and of the perfect crystal, in our DFT code, 3 runs (148 atoms): 269 to 373 s each on 32 vCPUs (AMD EPYC).", "r²SCAN single points of the bicrystal and the perfect crystal, in our DFT code, 3 runs (148 atoms): 1,392 to 4,251 s each on 32 vCPUs (AMD EPYC, Intel Xeon).", "search for the weakest cut, on the learned potential PET-MAD (148 atoms): 110 s on 16 vCPUs (AMD EPYC).", "r²SCAN relaxation and single point of the cleaved cell, in our DFT code (148 atoms): 1,278 s on 32 vCPUs (AMD EPYC).", "PBEsol relaxation of the bulk, in our DFT code (2 atoms): 14 s on 16 vCPUs (AMD EPYC).", "PBEsol single points of the bicrystal and the perfect crystal, in our DFT code (148 atoms): 771 s on 32 vCPUs (Intel Xeon).", "PBEsol single point of the cleaved cell, in our DFT code (148 atoms): 327 s on 32 vCPUs (AMD EPYC).", "RPBE relaxation of the bulk, in our DFT code (2 atoms): 12 s on 16 vCPUs (AMD EPYC).", "RPBE single points of the bicrystal and the perfect crystal, in our DFT code (148 atoms): 642 s on 32 vCPUs (AMD EPYC).", "RPBE single point of the cleaved cell, in our DFT code (148 atoms): 285 s on 32 vCPUs (AMD EPYC)."]}